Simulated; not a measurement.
{"material": "Fm-3m Ir₂P(110) on F-43m ZnS(110)", "family": "metals on semiconductors and insulators", "design": {"substrate": "ZnS", "film": "Ir2P", "fit": 1}, "method": "One abrupt interface between two stoichiometric slabs in vacuum, at 0 K, with the film strained to the substrate. Indices are on the axes of each space group's standard setting. Each crystal was relaxed beforehand in r²SCAN+rVV10 in VASP. The learned potential PET-MAD ranked its faces and endings, and with D3 chose the arrangement, and but for magnetic metals and some other magnets set the film's thinning and inner displacements and each slab's far face, which DFT holds as they are. r²SCAN+rVV10 in our DFT code (PAW, 480 eV, dipole correction) relaxed up to 6 Å on each side of the interface, and the same atoms of each slab alone, for up to three pairs of endings. The values are those of the pair with the highest work of separation less the cost of its two cuts, which is the potential's less what the bare slabs gain in DFT. Band edges are those of the unstrained bulk crystals in HSE06, plus any spin–orbit shift from r²SCAN in VASP, lined up by the atoms' potentials in each slab's middle, and followed to the interface along any field there.", "check_against_measurements": {"summary": "The barriers were compared with published measurements on 249 pairs, whatever face was measured and with a pair's two barriers related by its measured gap, and were 0.45 eV off for electrons and 0.53 for holes (root mean square), with the largest misses on wide gaps. Their differences between two substrates under one metal beat predicting none, though for electrons only narrowly without the gaps of over 5 eV, but those between two metals on one substrate didn't: they were 0.44 eV off against 0.38, though 70% of those measured at 0.2 eV or more had the right sign. The works were compared with those of 62 pairs, mostly from liquid drops on ceramics or glass and then raised by 28% (the median by which the solid metals' calculated surface energies exceed their liquids' measured surface tensions), and were 0.76 J/m² too high on average, most of all on nitrides, SiC and diamond, and their differences were worse than predicting none (1.04 against 0.54 J/m²). The dipole is unchecked. Where two metals' barriers were calculated to differ by 0.65 eV or more, the measured difference was typically a third of that, so a ranking of metals is the calculation's, and may not hold in real contacts. The 25 electron barriers that were calculated at 0.6 eV or less, with 1.5 eV or more for holes, were 0.5 eV too low on average. About a fifth of the library was added after this comparison: most of its magnets, ordered alloys and semimetals, every crystal of over 24 atoms, and those with Pr, Nd or a noble gas. Eleven electron barriers with those metals, seven of them Cr's, were then 0.77 eV off, or 0.43 without Cr on BN, which was 2.2 eV too low. Three more were stopped unfinished.", "properties": {"electron barrier": {"bar": "missed, with an error in a change of substrate of 0.63 eV, against a bar of 0.40 and 1.31 for predicting no change", "least_change_taken_as_resolved": "0.65 eV"}, "hole barrier": {"bar": "missed, with an error in a change of substrate of 0.80 eV, against a bar of 0.40 and 1.71 for predicting no change", "least_change_taken_as_resolved": "0.8 eV"}}, "failed": {"a barrier's change between two metals on one substrate": "an error of 0.44 eV, against a bar of 0.40 and 0.38 for predicting no change", "work of separation": "an error in a change of 1.04 J/m², against a bar of 0.45 and 0.54 for predicting no change"}}, "known_limit": "Against measurements of liquid metals on crystals with a gap, this method's works of separation did worse than predicting no change. They are those of ideal, clean faces, and can be many times the measured ones, above all on diamond, SiC and nitrides. Our DFT code often warns that a k-mesh, which is shifted off Γ, lacks the crystal's symmetry. For 107 bulk crystals with that warning, the HSE06 gaps were within 0.1 eV of VASP's. Its effect on the slabs is untested.", "warnings": ["Nothing tests how far the two crystals would react in time, or whether this interface could be grown. Other faces, endings or oxygen contents can give very different values."], "substrate": {"formula": "ZnS", "space_group": "F-43m", "lattice_lengths_A": [5.37, 5.37, 5.37], "face": "(110)", "cells_in_the_ending": 1, "outer_planes_before_relaxing": "ZnS, ZnS at 1.9 Å", "on_the_relaxed_bare_face": "each element's outermost atom lies at a depth of 0.0 Å for S and 0.6 Å for Zn", "hse06_gap_eV": 3.4, "r2scan_rvv10_gap_without_spin_orbit_coupling_eV": 2.7, "spin_orbit_coupling_included": true, "bare_ionisation_energy_eV": 6.79, "bare_electron_affinity_eV": 3.39}, "film": {"formula": "Ir2P", "space_group": "Fm-3m", "lattice_lengths_A": [5.531, 5.531, 5.531], "face": "(110)", "cells_in_the_ending": 1, "outer_planes_before_relaxing": "Ir₂P, Ir₂P at 2.0 Å", "on_the_relaxed_bare_face": "each element's outermost atom lies at a depth of 0.0 Å for P and 0.0 Å for Ir", "note": "The lattice lengths are the unstrained crystal's, and the bare levels the strained film's.", "bare_work_function_eV": 5.16}, "fit": "1 cell of Ir₂P(110) on 1 of ZnS(110), with [1-10] along [1-10], in 20.4 Å² and 38 atoms; the film is strained by −2.9% and −2.9% in the plane and +3.1% along its normal", "values": {"electron_barrier_eV": 1.72, "hole_barrier_eV": 1.68, "work_of_separation_J_per_m2": 1.63, "shortest_distance_across_A": 2.31, "interface_dipole_eV": 0.05}, "standard_errors": {}, "definitions": {"electron_barrier_eV": "The substrate's conduction edge less the Fermi level.", "hole_barrier_eV": "The Fermi level less the substrate's valence edge.", "work_of_separation_J_per_m2": "The energy to part the interface into two relaxed slabs, with the film still strained.", "shortest_distance_across_A": "The shortest distance between an atom of the substrate and one of the film.", "interface_dipole_eV": "How far joining raises the film's levels against the substrate's, from where a common vacuum level puts them."}, "search": ["the learned potential PET-MAD, with D3's dispersion, relaxed 32 placings, and has a work of separation of 1.58 J/m² for this one", "ZnS ends, before relaxing and in one cell of its face, in ZnS, ZnS at 1.9 Å", "Ir₂P ends, before relaxing and in one cell of its face, in Ir₂P, Ir₂P at 2.0 Å"], "other_endings": [], "bonding": "shortest distance across 2.31 Å (Ir–S, the film's atom first); contacts within 1.17 times their covalent radii and 0.7 Å of both atoms' shortest: Ir–S 4.9 per nm² at 2.31 Å, Ir–Zn 9.8 per nm² at 2.80 Å", "structure": {"cell_A": [[3.798, 0.0, 0.0], [0.0, 5.37, 0.0], [0.0, 0.0, 43.2]], "symbols": "Zn S Zn S Zn S Zn S Zn S Zn S Zn S Zn S Zn S Zn S Ir Ir P Ir Ir P Ir Ir P Ir Ir P Ir Ir P Ir Ir P", "substrate_atoms": 20, "positions_from_the_learned_potential_A": [[1.9, 3.07, 7.48], [3.8, 4.12, 6.92], [0.0, 5.37, 8.86], [1.9, 1.34, 8.96], [1.9, 2.7, 10.86], [0.0, 4.05, 10.81], [3.8, 5.37, 12.73], [1.9, 1.34, 12.73], [1.9, 2.69, 14.63], [3.8, 4.03, 14.63], [0.0, 0.0, 16.53], [1.9, 1.34, 16.53], [1.9, 2.69, 18.43], [0.0, 4.03, 18.43], [3.8, 5.36, 20.34], [1.9, 1.33, 20.31], [1.9, 2.73, 22.15], [3.8, 4.02, 22.25], [3.8, 5.22, 24.25], [1.89, 1.28, 23.96], [3.8, 4.68, 36.24], [0.0, 2.07, 36.24], [1.9, 0.69, 36.28], [1.9, 2.02, 34.25], [1.9, 4.73, 34.26], [0.0, 3.38, 34.28], [0.0, 4.71, 32.26], [3.8, 2.04, 32.26], [1.9, 0.69, 32.25], [1.9, 2.02, 30.25], [1.9, 4.73, 30.26], [0.0, 3.37, 30.27], [0.0, 4.7, 28.27], [3.8, 2.04, 28.24], [1.9, 0.68, 28.21], [1.9, 1.99, 26.17], [1.9, 4.7, 26.26], [0.0, 3.36, 26.28]], "relaxed_positions_A": [[1.9, 3.07, 7.48], [3.8, 4.12, 6.92], [0.0, 5.37, 8.86], [1.9, 1.34, 8.96], [1.9, 2.7, 10.86], [0.0, 4.05, 10.81], [3.8, 5.37, 12.73], [1.9, 1.34, 12.73], [1.9, 2.69, 14.63], [3.8, 4.03, 14.63], [0.0, 0.0, 16.53], [1.9, 1.34, 16.53], [1.9, 2.69, 18.43], [0.0, 4.03, 18.43], [3.8, 5.35, 20.35], [1.9, 1.32, 20.3], [1.9, 2.7, 22.15], [3.8, 4.0, 22.25], [3.8, 5.23, 24.27], [1.9, 1.24, 23.96], [3.8, 4.71, 36.27], [0.0, 2.1, 36.27], [1.9, 0.72, 36.31], [1.9, 2.05, 34.28], [1.9, 4.76, 34.29], [0.0, 3.41, 34.31], [-0.0, 4.74, 32.29], [3.8, 2.07, 32.29], [1.9, 0.72, 32.28], [1.9, 2.05, 30.26], [1.9, 4.76, 30.27], [0.0, 3.41, 30.27], [0.0, 4.77, 28.27], [3.8, 2.08, 28.24], [1.9, 0.74, 28.22], [1.9, 2.04, 26.13], [1.9, 4.74, 26.27], [-0.0, 3.39, 26.29]], "largest_force_eV_per_A": 0.05}, "run_times": ["structure search with the learned potential PET-MAD and D3 (38 atoms): 74 s on 16 vCPUs (Intel Xeon).", "r²SCAN+rVV10 potentials and edges of a bulk crystal in our DFT code (2 atoms): 4 s on 16 vCPUs (AMD EPYC).", "HSE06 band edges of a bulk crystal in our DFT code (2 atoms): 9 s on 16 vCPUs (Intel Xeon).", "r²SCAN+rVV10 relaxation of a slab in our DFT code, 3 runs (18 to 38 atoms): 19 to 72 s each on 16 vCPUs (AMD EPYC, Intel Xeon).", "r²SCAN+rVV10 single point of a slab in our DFT code, 3 runs (18 to 38 atoms): 11 to 84 s each on 16 vCPUs (AMD EPYC, Intel Xeon)."]}